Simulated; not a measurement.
{"series": "Reactions of Ni(tmeda)Cl2 in the gas: exchange at Ni–Cl", "what_changes": "the other molecule", "about": "These values are gathered from the members' own records, and the series may have further members that aren't given here. A pair of members is compared in the methods that have both. The methods disagree on it if two put it in opposite orders, each by more than any stated margin, and it's otherwise too close to tell if one is within that margin. Signs are counted likewise. A percentage is null where the mean size is within the margin. Agreement between methods doesn't show that they're right.", "quantities": [{"quantity": "the reaction's enthalpy at 298 K, in kJ/mol", "methods_and_checks": ["Single points in def2-TZVPD in PySCF, on ωB97X-D3(BJ) structures (or in a few cases ωB97X-V's) that the learned potential OrbMol-v2 proposed, with harmonic thermal terms. Each is one reaction of free molecules in the gas, which was listed by rule, and the pair may react faster in another way. Against measurements on small molecules, ωB97M-V missed three of our five marks. Its reaction enthalpies are off by 7 kJ/mol on average (8%) in 27 cases with no transition metal, which passed, and by 20 (24%) in 14 with one, which missed. Its 16 rates of abstraction are off threefold on average, which passed. Its 12 other rates are off twentyfold, and their changes between like cases by 106%, which missed. The worst are its only two of transition metals: Ti(NMe2)4 with NH3 is ten million times too slow, for no known reason, and Fe(CO)4 with H2, which changes spin, 20,000 times too fast. Its 20 activation energies are off by 7 kJ/mol (42%), which missed. In that order CCSD(T), which lacks that Ti case, is off by 6%, 16%, elevenfold, eightfold and 21%. Four more cases have no calculated rate. Nearly all the rates are of silanes and germanes, and none is of Mo, W, Ru, Rh or Ir, nor of an exchange between centres, a silylation, an addition to an oxo or a transfer of O."], "members": [{"member": "Ni(tmeda)Cl2 + (CH3)2NNH2 → Ni(CH3N(CH3)NH)(tmeda)Cl + HCl (tmeda is tetramethylethylenediamine, C6H16N2) (Ni(tmeda)Cl2 as a triplet) (Ni(CH3N(CH3)NH)(tmeda)Cl as a triplet)", "note": "Its own record has doubts.", "ωB97M-V": 129.3, "PW6B95-D3(BJ)": 129.4, "PBE0-D3(BJ)": 131.7, "r²SCAN-D4": 119.4}, {"member": "Ni(tmeda)Cl2 + (CH3)3CNH2 → Ni((CH3)3CNH)(tmeda)Cl + HCl (tmeda is tetramethylethylenediamine, C6H16N2) (Ni(tmeda)Cl2 as a triplet) (Ni((CH3)3CNH)(tmeda)Cl as a triplet)", "ωB97M-V": 135.2, "PW6B95-D3(BJ)": 133.2, "PBE0-D3(BJ)": 136.4, "r²SCAN-D4": 128.6}, {"member": "Ni(tmeda)Cl2 + Al(C2H5)3 → Ni(tmeda)(C2H5)Cl + Al(C2H5)2Cl (tmeda is tetramethylethylenediamine, C6H16N2) (Ni(tmeda)Cl2 as a triplet) (Ni(tmeda)(C2H5)Cl as a triplet)", "note": "Its own record has doubts.", "ωB97M-V": 22.1, "PW6B95-D3(BJ)": 21.6, "PBE0-D3(BJ)": 22.7, "r²SCAN-D4": 16.6}, {"member": "Ni(tmeda)Cl2 + Al(CH3)3 → Ni(tmeda)(CH3)Cl + Al(CH3)2Cl (tmeda is tetramethylethylenediamine, C6H16N2) (Ni(tmeda)Cl2 as a triplet) (Ni(tmeda)(CH3)Cl as a triplet)", "note": "Its own record has doubts.", "ωB97M-V": 25.7, "PW6B95-D3(BJ)": 26.5, "PBE0-D3(BJ)": 27.5, "r²SCAN-D4": 23.4}, {"member": "Ni(tmeda)Cl2 + AlH(CH3)2 → NiH(tmeda)Cl + Al(CH3)2Cl (tmeda is tetramethylethylenediamine, C6H16N2) (Ni(tmeda)Cl2 as a triplet) (NiH(tmeda)Cl as a triplet)", "note": "Its own record has doubts.", "ωB97M-V": -4.0, "PW6B95-D3(BJ)": -1.0, "PBE0-D3(BJ)": -2.9, "r²SCAN-D4": -8.9}, {"member": "Ni(tmeda)Cl2 + AlH3 → NiH(tmeda)Cl + AlH2Cl (tmeda is tetramethylethylenediamine, C6H16N2) (Ni(tmeda)Cl2 as a triplet) (NiH(tmeda)Cl as a triplet)", "note": "Its own record has doubts.", "ωB97M-V": 5.4, "PW6B95-D3(BJ)": 8.0, "PBE0-D3(BJ)": 6.6, "r²SCAN-D4": 0.1}, {"member": "Ni(tmeda)Cl2 + AlI3 → Ni(tmeda)ClI + AlClI2 (tmeda is tetramethylethylenediamine, C6H16N2) (Ni(tmeda)Cl2 as a triplet) (Ni(tmeda)ClI as a triplet)", "note": "Its own record has doubts.", "ωB97M-V": -27.5, "PW6B95-D3(BJ)": -25.8, "PBE0-D3(BJ)": -25.3, "r²SCAN-D4": -26.9}, {"member": "Ni(tmeda)Cl2 + BH3 → NiH(tmeda)Cl + BH2Cl (tmeda is tetramethylethylenediamine, C6H16N2) (Ni(tmeda)Cl2 as a triplet) (NiH(tmeda)Cl as a triplet)", "note": "Its own record has doubts.", "ωB97M-V": 69.6, "PW6B95-D3(BJ)": 69.7, "PBE0-D3(BJ)": 66.9, "r²SCAN-D4": 64.2}, {"member": "Ni(tmeda)Cl2 + CH3CH(CH3)OH → Ni(CH3CH(CH3)O)(tmeda)Cl + HCl (tmeda is tetramethylethylenediamine, C6H16N2) (Ni(tmeda)Cl2 as a triplet) (Ni(CH3CH(CH3)O)(tmeda)Cl as a triplet)", "ωB97M-V": 94.8, "PW6B95-D3(BJ)": 95.1, "PBE0-D3(BJ)": 99.9, "r²SCAN-D4": 90.5}, {"member": "Ni(tmeda)Cl2 + CH3OH → Ni(tmeda)(CH3O)Cl + HCl (tmeda is tetramethylethylenediamine, C6H16N2) (Ni(tmeda)Cl2 as a triplet) (Ni(tmeda)(CH3O)Cl as a triplet)", "ωB97M-V": 101.9, "PW6B95-D3(BJ)": 103.4, "PBE0-D3(BJ)": 105.3, "r²SCAN-D4": 95.9}, {"member": "Ni(tmeda)Cl2 + H2O2 → Ni(tmeda)(OOH)Cl + HCl (tmeda is tetramethylethylenediamine, C6H16N2) (Ni(tmeda)Cl2 as a triplet) (Ni(tmeda)(OOH)Cl as a triplet)", "ωB97M-V": 72.4, "PW6B95-D3(BJ)": 73.8, "PBE0-D3(BJ)": 79.4, "r²SCAN-D4": 62.8}, {"member": "Ni(tmeda)Cl2 + HCOOH → Ni(tmeda)(HCOO)Cl + HCl (tmeda is tetramethylethylenediamine, C6H16N2) (Ni(tmeda)Cl2 as a triplet) (Ni(tmeda)(HCOO)Cl as a triplet)", "ωB97M-V": 16.4, "PW6B95-D3(BJ)": 20.0, "PBE0-D3(BJ)": 27.7, "r²SCAN-D4": 16.1}, {"member": "Ni(tmeda)Cl2 + HI → Ni(tmeda)ClI + HCl (tmeda is tetramethylethylenediamine, C6H16N2) (Ni(tmeda)Cl2 as a triplet) (Ni(tmeda)ClI as a triplet)", "ωB97M-V": -15.5, "PW6B95-D3(BJ)": -17.8, "PBE0-D3(BJ)": -19.7, "r²SCAN-D4": -15.1}, {"member": "Ni(tmeda)Cl2 + HN(CH3)2 → Ni(N(CH3)2)(tmeda)Cl + HCl (tmeda is tetramethylethylenediamine, C6H16N2) (Ni(tmeda)Cl2 as a triplet) (Ni(N(CH3)2)(tmeda)Cl as a triplet)", "ωB97M-V": 149.3, "PW6B95-D3(BJ)": 149.0, "PBE0-D3(BJ)": 148.3, "r²SCAN-D4": 138.5}, {"member": "Ni(tmeda)Cl2 + N2H4 → Ni(NH2NH)(tmeda)Cl + HCl (tmeda is tetramethylethylenediamine, C6H16N2) (Ni(tmeda)Cl2 as a triplet) (Ni(NH2NH)(tmeda)Cl as a triplet)", "note": "Its own record has doubts.", "ωB97M-V": 134.9, "PW6B95-D3(BJ)": 136.9, "PBE0-D3(BJ)": 141.5, "r²SCAN-D4": 127.3}, {"member": "Ni(tmeda)Cl2 + Si2H6 → Ni(tmeda)(SiH3)Cl + SiH3Cl (tmeda is tetramethylethylenediamine, C6H16N2) (Ni(tmeda)Cl2 as a triplet)", "note": "Its own record has doubts.", "ωB97M-V": 45.4, "PW6B95-D3(BJ)": 44.2, "PBE0-D3(BJ)": 55.3, "r²SCAN-D4": 24.1}, {"member": "Ni(tmeda)Cl2 + Si2H6 → NiH(tmeda)Cl + SiH3SiH2Cl (tmeda is tetramethylethylenediamine, C6H16N2) (Ni(tmeda)Cl2 as a triplet) (NiH(tmeda)Cl as a triplet)", "note": "Its own record has doubts.", "ωB97M-V": 82.7, "PW6B95-D3(BJ)": 86.1, "PBE0-D3(BJ)": 84.0, "r²SCAN-D4": 81.7}, {"member": "Ni(tmeda)Cl2 + SiH(CH3)3 → NiH(tmeda)Cl + SiCl(CH3)3 (tmeda is tetramethylethylenediamine, C6H16N2) (Ni(tmeda)Cl2 as a triplet) (NiH(tmeda)Cl as a triplet)", "note": "Its own record has doubts.", "ωB97M-V": 52.6, "PW6B95-D3(BJ)": 57.9, "PBE0-D3(BJ)": 54.6, "r²SCAN-D4": 51.1}, {"member": "Ni(tmeda)Cl2 + SiH2Cl2 → Ni(SiHCl2)(tmeda)Cl + HCl (tmeda is tetramethylethylenediamine, C6H16N2) (Ni(tmeda)Cl2 as a triplet)", "note": "Its own record has doubts.", "ωB97M-V": 100.1, "PW6B95-D3(BJ)": 91.7, "PBE0-D3(BJ)": 94.3, "r²SCAN-D4": 72.6}, {"member": "Ni(tmeda)Cl2 + SiH2Cl2 → NiH(tmeda)Cl + SiHCl3 (tmeda is tetramethylethylenediamine, C6H16N2) (Ni(tmeda)Cl2 as a triplet) (NiH(tmeda)Cl as a triplet)", "note": "Its own record has doubts.", "ωB97M-V": 73.6, "PW6B95-D3(BJ)": 77.9, "PBE0-D3(BJ)": 75.3, "r²SCAN-D4": 71.0}, {"member": "Ni(tmeda)Cl2 + SiH2I2 → Ni(tmeda)ClI + SiH2ClI (tmeda is tetramethylethylenediamine, C6H16N2) (Ni(tmeda)Cl2 as a triplet) (Ni(tmeda)ClI as a triplet)", "ωB97M-V": -31.0, "PW6B95-D3(BJ)": -29.8, "PBE0-D3(BJ)": -28.8, "r²SCAN-D4": -29.2}, {"member": "Ni(tmeda)Cl2 + SiH3N(CH3)2 → Ni(N(CH3)2)(tmeda)Cl + SiH3Cl (tmeda is tetramethylethylenediamine, C6H16N2) (Ni(tmeda)Cl2 as a triplet) (Ni(N(CH3)2)(tmeda)Cl as a triplet)", "ωB97M-V": 109.7, "PW6B95-D3(BJ)": 106.8, "PBE0-D3(BJ)": 106.2, "r²SCAN-D4": 96.2}, {"member": "Ni(tmeda)Cl2 + SiH4 → Ni(tmeda)(SiH3)Cl + HCl (tmeda is tetramethylethylenediamine, C6H16N2) (Ni(tmeda)Cl2 as a triplet)", "note": "Its own record has doubts.", "ωB97M-V": 138.2, "PW6B95-D3(BJ)": 131.1, "PBE0-D3(BJ)": 133.2, "r²SCAN-D4": 109.7}, {"member": "Ni(tmeda)Cl2 + SiHCl3 → Ni(SiCl3)(tmeda)Cl + HCl (tmeda is tetramethylethylenediamine, C6H16N2) (Ni(tmeda)Cl2 as a triplet) (Ni(SiCl3)(tmeda)Cl as a triplet)", "note": "Its own record has doubts.", "ωB97M-V": 91.0, "PW6B95-D3(BJ)": 86.2, "PBE0-D3(BJ)": 81.8, "r²SCAN-D4": 82.9}, {"member": "Ni(tmeda)Cl2 + Zn(C2H5)2 → Ni(tmeda)(C2H5)Cl + Zn(C2H5)Cl (tmeda is tetramethylethylenediamine, C6H16N2) (Ni(tmeda)Cl2 as a triplet) (Ni(tmeda)(C2H5)Cl as a triplet)", "note": "Its own record has doubts.", "ωB97M-V": 34.6, "PW6B95-D3(BJ)": 33.8, "PBE0-D3(BJ)": 34.4, "r²SCAN-D4": 31.3}], "agreement": {"margin": 4.0, "all methods": {"on_each_member's_sign": {"agree": 23, "disagree": 0, "too_close_to_tell": 2}, "on_each_pair's_order": {"agree": 276, "disagree": 7, "too_close_to_tell": 17}}, "PW6B95-D3(BJ) against ωB97M-V": {"on_each_member's_sign": {"agree": 24, "disagree": 0, "too_close_to_tell": 1}, "on_each_pair's_order": {"agree": 284, "disagree": 0, "too_close_to_tell": 16}, "mean_difference": 0.04, "mean_absolute_difference_as_percent_of_the_mean_size": 3.5, "mean_absolute_difference_in_changes_between_members_as_percent_of_their_mean_size": 5.7}, "PBE0-D3(BJ) against ωB97M-V": {"on_each_member's_sign": {"agree": 24, "disagree": 0, "too_close_to_tell": 1}, "on_each_pair's_order": {"agree": 282, "disagree": 2, "too_close_to_tell": 16}, "mean_difference": 1.18, "mean_absolute_difference_as_percent_of_the_mean_size": 5.3, "mean_absolute_difference_in_changes_between_members_as_percent_of_their_mean_size": 8.2}, "r²SCAN-D4 against ωB97M-V": {"on_each_member's_sign": {"agree": 23, "disagree": 0, "too_close_to_tell": 2}, "on_each_pair's_order": {"agree": 280, "disagree": 5, "too_close_to_tell": 15}, "mean_difference": -7.32, "mean_absolute_difference_as_percent_of_the_mean_size": 10.7, "mean_absolute_difference_in_changes_between_members_as_percent_of_their_mean_size": 12.8}}}, {"quantity": "the enthalpy of the fastest path's highest saddle over the free reactants at 298 K, in kJ/mol", "methods_and_checks": ["Single points in def2-TZVPD in PySCF, on ωB97X-D3(BJ) structures (or in a few cases ωB97X-V's) that the learned potential OrbMol-v2 proposed, with harmonic thermal terms. Each is one reaction of free molecules in the gas, which was listed by rule, and the pair may react faster in another way. Against measurements on small molecules, ωB97M-V missed three of our five marks. Its reaction enthalpies are off by 7 kJ/mol on average (8%) in 27 cases with no transition metal, which passed, and by 20 (24%) in 14 with one, which missed. Its 16 rates of abstraction are off threefold on average, which passed. Its 12 other rates are off twentyfold, and their changes between like cases by 106%, which missed. The worst are its only two of transition metals: Ti(NMe2)4 with NH3 is ten million times too slow, for no known reason, and Fe(CO)4 with H2, which changes spin, 20,000 times too fast. Its 20 activation energies are off by 7 kJ/mol (42%), which missed. In that order CCSD(T), which lacks that Ti case, is off by 6%, 16%, elevenfold, eightfold and 21%. Four more cases have no calculated rate. Nearly all the rates are of silanes and germanes, and none is of Mo, W, Ru, Rh or Ir, nor of an exchange between centres, a silylation, an addition to an oxo or a transfer of O."], "members": [{"member": "Ni(tmeda)Cl2 + HCOOH → Ni(tmeda)(HCOO)Cl + HCl (tmeda is tetramethylethylenediamine, C6H16N2) (Ni(tmeda)Cl2 as a triplet) (Ni(tmeda)(HCOO)Cl as a triplet)", "ωB97M-V": 4.3, "PW6B95-D3(BJ)": 4.5, "PBE0-D3(BJ)": 8.3, "r²SCAN-D4": -0.8}, {"member": "Ni(tmeda)Cl2 + HI → Ni(tmeda)ClI + HCl (tmeda is tetramethylethylenediamine, C6H16N2) (Ni(tmeda)Cl2 as a triplet) (Ni(tmeda)ClI as a triplet)", "ωB97M-V": -4.8, "PW6B95-D3(BJ)": -15.3, "PBE0-D3(BJ)": -20.3, "r²SCAN-D4": -24.7}, {"member": "Ni(tmeda)Cl2 + Si2H6 → Ni(tmeda)(SiH3)Cl + SiH3Cl (tmeda is tetramethylethylenediamine, C6H16N2) (Ni(tmeda)Cl2 as a triplet)", "note": "Its own record has doubts.", "ωB97M-V": 100.7, "PW6B95-D3(BJ)": 95.9, "PBE0-D3(BJ)": 112.1, "r²SCAN-D4": 74.1}, {"member": "Ni(tmeda)Cl2 + Si2H6 → NiH(tmeda)Cl + SiH3SiH2Cl (tmeda is tetramethylethylenediamine, C6H16N2) (Ni(tmeda)Cl2 as a triplet) (NiH(tmeda)Cl as a triplet)", "note": "Its own record has doubts.", "ωB97M-V": 77.3, "PW6B95-D3(BJ)": 66.6, "PBE0-D3(BJ)": 69.4, "r²SCAN-D4": 66.6}, {"member": "Ni(tmeda)Cl2 + SiH(CH3)3 → NiH(tmeda)Cl + SiCl(CH3)3 (tmeda is tetramethylethylenediamine, C6H16N2) (Ni(tmeda)Cl2 as a triplet) (NiH(tmeda)Cl as a triplet)", "note": "Its own record has doubts.", "ωB97M-V": 81.1, "PW6B95-D3(BJ)": 75.2, "PBE0-D3(BJ)": 77.4, "r²SCAN-D4": 72.3}, {"member": "Ni(tmeda)Cl2 + SiH2Cl2 → Ni(SiHCl2)(tmeda)Cl + HCl (tmeda is tetramethylethylenediamine, C6H16N2) (Ni(tmeda)Cl2 as a triplet)", "note": "Its own record has doubts.", "ωB97M-V": 129.9, "PW6B95-D3(BJ)": 118.0, "PBE0-D3(BJ)": 106.7, "r²SCAN-D4": 101.7}, {"member": "Ni(tmeda)Cl2 + SiH2Cl2 → NiH(tmeda)Cl + SiHCl3 (tmeda is tetramethylethylenediamine, C6H16N2) (Ni(tmeda)Cl2 as a triplet) (NiH(tmeda)Cl as a triplet)", "note": "Its own record has doubts.", "ωB97M-V": 36.5, "PW6B95-D3(BJ)": 27.4, "PBE0-D3(BJ)": 28.0, "r²SCAN-D4": 24.9}, {"member": "Ni(tmeda)Cl2 + SiH2I2 → Ni(tmeda)ClI + SiH2ClI (tmeda is tetramethylethylenediamine, C6H16N2) (Ni(tmeda)Cl2 as a triplet) (Ni(tmeda)ClI as a triplet)", "ωB97M-V": 32.1, "PW6B95-D3(BJ)": 21.0, "PBE0-D3(BJ)": 26.4, "r²SCAN-D4": 29.0}, {"member": "Ni(tmeda)Cl2 + SiH4 → Ni(tmeda)(SiH3)Cl + HCl (tmeda is tetramethylethylenediamine, C6H16N2) (Ni(tmeda)Cl2 as a triplet)", "note": "Its own record has doubts.", "ωB97M-V": 152.2, "PW6B95-D3(BJ)": 141.2, "PBE0-D3(BJ)": 129.6, "r²SCAN-D4": 125.7}, {"member": "Ni(tmeda)Cl2 + SiHCl3 → Ni(SiCl3)(tmeda)Cl + HCl (tmeda is tetramethylethylenediamine, C6H16N2) (Ni(tmeda)Cl2 as a triplet) (Ni(SiCl3)(tmeda)Cl as a triplet)", "note": "Its own record has doubts.", "ωB97M-V": 126.1, "PW6B95-D3(BJ)": 113.9, "PBE0-D3(BJ)": 103.7, "r²SCAN-D4": 99.2}], "agreement": {"margin": 4.0, "all methods": {"on_each_member's_sign": {"agree": 9, "disagree": 0, "too_close_to_tell": 1}, "on_each_pair's_order": {"agree": 39, "disagree": 3, "too_close_to_tell": 3}}, "PW6B95-D3(BJ) against ωB97M-V": {"on_each_member's_sign": {"agree": 10, "disagree": 0}, "on_each_pair's_order": {"agree": 43, "disagree": 0, "too_close_to_tell": 2}, "mean_difference": -8.7, "mean_absolute_difference_as_percent_of_the_mean_size": 11.7, "mean_absolute_difference_in_changes_between_members_as_percent_of_their_mean_size": 6.5}, "PBE0-D3(BJ) against ωB97M-V": {"on_each_member's_sign": {"agree": 10, "disagree": 0}, "on_each_pair's_order": {"agree": 40, "disagree": 2, "too_close_to_tell": 3}, "mean_difference": -9.41, "mean_absolute_difference_as_percent_of_the_mean_size": 16.8, "mean_absolute_difference_in_changes_between_members_as_percent_of_their_mean_size": 21.0}, "r²SCAN-D4 against ωB97M-V": {"on_each_member's_sign": {"agree": 9, "disagree": 0, "too_close_to_tell": 1}, "on_each_pair's_order": {"agree": 41, "disagree": 1, "too_close_to_tell": 3}, "mean_difference": -16.7, "mean_absolute_difference_as_percent_of_the_mean_size": 22.5, "mean_absolute_difference_in_changes_between_members_as_percent_of_their_mean_size": 17.7}}}]}